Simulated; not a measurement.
{"material": "amorphous Si₆₄Al₂₈Sr₈ oxide", "family": "silicate, aluminate and oxynitride glasses", "design": {"Al": 28, "Mg": 0, "Sr": 8, "La": 0, "Y": 0, "Sc": 0, "Ta": 0, "Ti": 0, "nitrogen": 0}, "nominal_atomic_percent": {"Si": 23.02, "Al": 10.07, "Sr": 2.88, "O": 64.03}, "method": "One small cell of this glass, which a learned potential quenched from the melt. r²SCAN in the DFT code relaxed the atoms without spin, in a cell whose volume the potential had set, and HSE06 was run on the result. A gap lies between a cell's highest filled and lowest empty levels at Γ, so tail and defect states count. The formation energy is from the elements' crystals and O₂ and N₂ molecules, with no correction. The quench is many orders of magnitude faster than any real melt's, and the glass has no hydrogen or pores, so a deposited film may be denser or lighter. This composition may crystallise or unmix when it is really melted.", "check_against_measurements": "None of these values has been checked against measurements.", "atoms_in_the_cell": {"Al": 8, "O": 52, "Si": 19, "Sr": 2}, "shows_crystalline_order": false, "formation_energy_ev_per_atom": -2.994, "r2scan_gap_ev": 4.873, "hse06_gap_ev": 5.993, "relaxation": {"converged": true, "steps": 6, "energy_change_ev": -0.084, "largest_force_left_ev_per_angstrom": 0.055}, "structure_from_the_learned_potential": {"cubic_cell_side_angstrom": 10.533, "positions_angstrom": {"Al": [[5.984, 3.404, 6.02], [4.926, 4.018, 9.158], [5.078, 5.094, 3.905], [2.746, 8.267, 6.225], [4.88, 9.004, 7.59], [9.98, 0.675, 3.133], [9.634, 9.346, 9.721], [1.626, 7.671, 0.77]], "O": [[0.362, 2.968, 9.395], [6.781, 1.841, 5.873], [9.135, 10.124, 2.08], [8.957, 4.785, 9.124], [4.381, 0.087, 8.052], [8.032, 7.626, 1.931], [5.563, 8.515, 0.429], [1.606, 4.265, 2.539], [1.596, 6.72, 2.195], [0.114, 4.422, 7.11], [4.398, 2.633, 10.138], [3.134, 2.242, 2.028], [7.949, 9.519, 10.208], [8.04, 10.075, 6.489], [8.299, 5.969, 3.887], [7.411, 6.873, 9.848], [4.538, 0.334, 0.907], [1.062, 5.484, 4.747], [2.609, 3.993, 6.323], [9.411, 8.531, 8.206], [1.896, 8.041, 4.751], [2.031, 2.444, 4.344], [10.112, 8.74, 5.775], [6.347, 5.119, 5.378], [6.449, 10.165, 4.436], [6.445, 4.413, 9.912], [3.662, 1.528, 6.069], [1.851, 6.964, 9.725], [1.908, 1.508, 7.968], [6.34, 8.73, 8.38], [4.652, 3.458, 4.725], [6.186, 7.492, 4.443], [2.169, 1.208, 10.489], [2.19, 9.869, 6.75], [5.488, 3.348, 7.643], [3.617, 7.82, 7.84], [2.929, 8.798, 0.948], [0.645, 10.346, 4.112], [4.666, 9.06, 2.929], [6.142, 5.519, 2.597], [10.384, 8.384, 0.595], [0.374, 1.93, 2.39], [1.937, 6.38, 7.091], [8.294, 5.193, 1.134], [3.79, 5.321, 8.876], [3.503, 5.734, 3.801], [10.198, 8.048, 3.257], [7.996, 7.251, 6.288], [4.516, 8.867, 5.756], [8.958, 2.426, 7.726], [8.818, 1.045, 4.436], [10.512, 0.283, 9.321]], "Si": [[0.513, 8.765, 4.423], [7.752, 5.3, 10.107], [2.816, 6.528, 8.548], [7.509, 0.554, 5.234], [4.402, 9.28, 1.308], [3.066, 0.599, 7.254], [3.211, 2.878, 5.331], [1.36, 5.047, 6.275], [1.734, 2.688, 2.738], [5.418, 8.922, 4.339], [3.608, 1.642, 0.592], [7.295, 6.465, 5.064], [7.661, 6.062, 2.355], [1.951, 5.654, 3.322], [9.811, 3.644, 8.325], [1.05, 1.49, 9.391], [8.825, 8.59, 6.74], [6.813, 8.388, 9.907], [9.376, 8.552, 1.958]], "Sr": [[6.791, 1.37, 8.514], [10.491, 0.782, 6.427]]}}, "structure_relaxed_by_dft": {"cubic_cell_side_angstrom": 10.533, "positions_angstrom": {"Al": [[5.99, 3.388, 6.024], [4.924, 4.033, 9.164], [5.072, 5.081, 3.89], [2.719, 8.265, 6.24], [4.891, 9.008, 7.589], [9.974, 0.678, 3.121], [9.637, 9.333, 9.72], [1.626, 7.663, 0.768]], "O": [[0.375, 2.96, 9.419], [6.789, 1.826, 5.894], [9.118, 10.128, 2.077], [8.982, 4.792, 9.154], [4.391, 0.091, 8.039], [8.003, 7.624, 1.937], [5.554, 8.52, 0.418], [1.577, 4.283, 2.498], [1.605, 6.746, 2.218], [0.158, 4.423, 7.141], [4.375, 2.624, 10.104], [3.128, 2.295, 1.988], [7.954, 9.493, 10.203], [8.05, 10.07, 6.494], [8.304, 5.964, 3.884], [7.399, 6.853, 9.869], [4.533, 0.347, 0.916], [1.046, 5.474, 4.746], [2.621, 4.006, 6.309], [9.424, 8.519, 8.198], [1.9, 8.059, 4.75], [2.053, 2.481, 4.305], [10.114, 8.735, 5.769], [6.351, 5.117, 5.378], [6.453, 10.149, 4.442], [6.469, 4.38, 9.912], [3.637, 1.538, 6.077], [1.836, 6.959, 9.715], [1.909, 1.507, 7.984], [6.334, 8.693, 8.389], [4.682, 3.441, 4.723], [6.2, 7.489, 4.433], [2.156, 1.164, 10.506], [2.182, 9.877, 6.752], [5.499, 3.355, 7.646], [3.604, 7.851, 7.856], [2.924, 8.805, 0.934], [0.635, 10.344, 4.098], [4.67, 9.048, 2.919], [6.133, 5.516, 2.587], [10.375, 8.377, 0.604], [0.368, 1.931, 2.376], [1.958, 6.401, 7.07], [8.295, 5.183, 1.152], [3.806, 5.346, 8.87], [3.484, 5.68, 3.809], [10.173, 8.049, 3.261], [7.999, 7.238, 6.284], [4.509, 8.847, 5.748], [8.971, 2.466, 7.738], [8.812, 1.037, 4.439], [10.498, 0.284, 9.319]], "Si": [[0.508, 8.768, 4.412], [7.766, 5.285, 10.126], [2.819, 6.542, 8.546], [7.511, 0.542, 5.239], [4.394, 9.287, 1.294], [3.063, 0.603, 7.265], [3.222, 2.888, 5.315], [1.373, 5.059, 6.275], [1.723, 2.707, 2.708], [5.417, 8.912, 4.33], [3.595, 1.641, 0.577], [7.302, 6.46, 5.054], [7.654, 6.054, 2.358], [1.93, 5.644, 3.315], [9.841, 3.661, 8.36], [1.049, 1.482, 9.408], [8.83, 8.576, 6.737], [6.814, 8.367, 9.915], [9.35, 8.552, 1.963]], "Sr": [[6.828, 1.449, 8.576], [10.487, 0.802, 6.425]]}}, "run_times": ["a learned potential's quench at 7 K/ps in LAMMPS, 4 melts to a run, 4 runs (398 to 400 atoms): 2,669 to 2,791 s each on 4 vCPUs (AMD EPYC, Intel Xeon).", "a learned potential's quench of 6 small cells in LAMMPS (78 atoms): 177 s on 4 vCPUs (AMD EPYC).", "r²SCAN relaxation, 6 runs (78 to 81 atoms): 20 to 40 s each on 16 vCPUs (AMD EPYC).", "r²SCAN single point, 6 runs (78 to 81 atoms): 6 to 11 s each on 16 vCPUs (AMD EPYC, Intel Xeon).", "HSE06 single point, 6 runs (78 to 81 atoms): 12 to 30 s each on 16 vCPUs (AMD EPYC, Intel Xeon)."]}